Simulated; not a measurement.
{"formula": "MgPdIn", "space_group": "Pnma", "property": "plasma frequency and Fermi velocity", "method": {"name": "r²SCAN", "program": "The DFT code and BoltzTraP2 26.3.1", "known_error": "In our tests on 28 metals, its plasma frequencies missed the measured ones by 13% in the median and were mostly too high, most of all in the magnets Fe and FeSn, at 1.7 and 2.6 times the measured."}, "notes": ["BoltzTraP2 interpolated the bands from 2856 irreducible k-points. The sums over the Fermi surface are at 300 K, without spin–orbit coupling. The plasma frequency is Drude's, unscreened. All electrons are taken to have one mean free path λ, which isn't calculated. Correlations that make electrons heavier are left out."], "structure": {"cell": {"a": 5.808, "b": 4.354, "c": 8.824}, "sites": [["Mg", "4c", 0.0456, 0.25, 0.203], ["Pd", "4c", 0.2335, 0.25, 0.8526], ["In", "4c", 0.1896, 0.25, 0.5464]], "relaxed_in": "r²SCAN", "starting_structure": "a guess, made by putting other elements into another crystal's structure, and relaxing or resizing it with learned potentials"}, "values": {"plasma_frequency_eV": 5.76, "rms_fermi_velocity_1e5_m_per_s": 8.44, "resistivity_times_mean_free_path_1e-16_ohm_m2": 13.4, "lowest_plasma_frequency_eV": 5.26, "highest_plasma_frequency_eV": 6.49, "resistivity_times_mean_free_path_along_best_axis_1e-16_ohm_m2": 11.1, "resistivity_times_mean_free_path_along_worst_axis_1e-16_ohm_m2": 15.4}, "ground_state": {"method": "r²SCAN", "program": "dft", "energy_above_hull_meV_per_atom": 14, "magnetic_order": "none"}, "notes_on_the_results": {"notes": ["The plasma frequency is 6.49 eV along b, 5.46 along c and 5.26 along a, with a root mean square of 5.76. On their own k-mesh, these sums have 0.33 states per eV and atom at the Fermi level.", "The resistivity times λ is 11.1 × 10⁻¹⁶ Ω m² along b, 14.6 along c and 15.4 along a, with a harmonic mean of 13.4."]}, "run_times": {"this_property": ["r²SCAN single point with band energies, 11 runs (12 atoms, 210 k-points): from 9 s (bands at 430 k-points) to 75 s (bands at 1,088 k-points) on 16 vCPUs, summing to 7.3 min.", "BoltzTraP2, band interpolation and Boltzmann transport, 5 runs (12 atoms, 8 bands): from 10 s (69 irreducible k-points) to 61 s (2,856 irreducible k-points) on 4 vCPUs (AMD EPYC), summing to 1.9 min.", "Together these used 2.1 vCPU-hours."]}}